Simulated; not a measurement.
{"series": "Adsorption of the methylaluminium chlorides on TiN(111), with a full layer of O in the places of the next N, beyond DFT", "what_changes": "the number of Cl", "about": "These values are gathered from the members' own records, and the series may have further members that aren't given here. A pair of members is compared in the methods that have both. The methods disagree on it if two put it in opposite orders, each by more than any stated margin, and it's otherwise too close to tell if one is within that margin. Signs are counted likewise. A percentage is null where the mean size is within the margin. Agreement between methods doesn't show that they're right.", "quantities": [{"quantity": "adsorption energy, in eV", "methods_and_checks": ["Plane-wave PAW DFT, with one adsorbate in a periodic slab's cell. A learned potential proposed the poses, r²SCAN+rVV10 relaxed the best, and the other functionals took its lowest structure, which they relaxed again on metals and left as it was elsewhere, so another form may be lower in them. Each value is for the lowest structure found in which the adsorbate stays whole, counted from the clean slab and the free adsorbate, and is negative for binding. A member that reacted in every start, or in effect in its lowest structure, is missing. Reactions weren't searched for and no barrier was calculated, so a member with no remark on a lower product may be only metastable too. Members can also differ in their cell, as each one's coverage shows, and unlike surfaces in their slab's thickness and in how fully they're ended. The methods beyond DFT are single points on r²SCAN+rVV10's structures. The RPA takes the whole slab and PBEsol's orbitals, and rSE adds renormalised single excitations. A CCSD(T)-corrected value is RPA+rSE's on the slab, or failing that r²SCAN+rVV10's, plus CCSD(T)'s difference from it on a capped cluster."], "members": [{"member": "AlMe3", "note": "1.1 per nm²; C bonded to the surface's Ti at 2.14 Å, with 3 Ti–N bonds of the slab opened; counted from the monomer, though its vapour can be largely dimers; the search also met a lower product of a reaction, at -1.63 eV in r²SCAN+rVV10; in r²SCAN+rVV10 its class is unchecked against measurements; in RPA its class is unchecked against measurements", "RPA": -0.84, "r²SCAN+rVV10": -1.1, "rev-vdW-DF2": -0.91}, {"member": "AlMe2Cl", "note": "1.1 per nm²; Cl bonded to the surface's Ti at 2.29 Å, with 1 Al–Cl bond much stretched, with 3 Ti–N bonds of the slab opened; counted from the monomer, though its vapour can be largely dimers; in r²SCAN+rVV10 its class is unchecked against measurements; its own record has a doubt; in RPA its class is unchecked against measurements", "RPA": -1.31}, {"member": "AlCl3", "note": "1.1 per nm²; Cl bonded to the surface's Ti at 2.35 Å, with 3 Ti–N bonds of the slab opened; counted from the monomer, though its vapour can be largely dimers; in r²SCAN+rVV10 its class is unchecked against measurements; in RPA its class is unchecked against measurements", "RPA": -1.32, "rev-vdW-DF2": -1.33, "vdW-DF2": -1.89}]}]}